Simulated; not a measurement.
{"solid": "Pd2Zn", "about": "A crystal that was calculated as a possible film or rival in conductors' atomic layer deposition. It may be unstable, or no solid at these temperatures. It was relaxed from a database's structure, with no shaking. No other forms were searched, so this needn't be the lowest or the usual one.", "method": "Plane-wave PAW DFT, with no Hubbard U or spin–orbit coupling. rev-vdW-DF2 made the structures, and the other functionals are single points on those. Each energy had a search for lower electronic states, and is extrapolated to no smearing. optB88-vdW is close kin to rev-vdW-DF2, so their agreement shows little, and RPBE has no dispersion, which leaves layered and molecular crystals strained or unbound. Every functional's thermal terms come from rev-vdW-DF2's harmonic phonons (by phonopy), at a fixed volume, with no electronic, magnetic or configurational entropy. Melting, sublimation and other changes of phase are ignored.", "lab_check": "This sort of solid hasn't been checked against measurements here.", "formation_in_eV_an_atom": {"from": "solid Pd and solid Zn", "static_energy": {"rev-vdW-DF2": -0.457, "r²SCAN+rVV10": -0.478, "optB88-vdW": -0.46, "RPBE": -0.449}, "agreement_on_that": "The methods agree on the sign, and range over 0.03 eV an atom, or 6% of their mean.", "enthalpy_at_298_K": {"rev-vdW-DF2": -0.457, "r²SCAN+rVV10": -0.478, "optB88-vdW": -0.459, "RPBE": -0.449}, "free_energy_at_200_°C": {"rev-vdW-DF2": -0.448, "r²SCAN+rVV10": -0.469, "optB88-vdW": -0.45, "RPBE": -0.44}, "free_energy_at_300_°C": {"rev-vdW-DF2": -0.446, "r²SCAN+rVV10": -0.467, "optB88-vdW": -0.448, "RPBE": -0.438}, "free_energy_at_400_°C": {"rev-vdW-DF2": -0.444, "r²SCAN+rVV10": -0.465, "optB88-vdW": -0.446, "RPBE": -0.436}}, "in_rev-vdW-DF2": {"space_group": "Pnma (62)", "volume_in_Å³_an_atom": 14.51, "shortest_distances_in_Å": {"Pd–Pd": 2.714, "Pd–Zn": 2.581, "Zn–Zn": 3.261}, "structure": {"cell": {"a_Å": 5.37, "b_Å": 4.164, "c_Å": 7.789, "alpha": 90.0, "beta": 90.0, "gamma": 90.0}, "fractional_positions": "Zn 0.8160 0.2500 0.4007; Zn 0.3160 0.2500 0.0993; Zn 0.1840 0.7500 0.5993; Zn 0.6840 0.7500 0.9007; Pd 0.3288 0.2500 0.4306; Pd 0.8288 0.2500 0.0694; Pd 0.6712 0.7500 0.5694; Pd 0.1712 0.7500 0.9306; Pd 0.4582 0.2500 0.7755; Pd 0.9582 0.2500 0.7245; Pd 0.5418 0.7500 0.2245; Pd 0.0418 0.7500 0.2755"}, "phonons": {"atoms_in_the_supercell": 48, "highest_in_cm⁻¹_with_no_LO–TO_splitting": 235, "zero_point_energy_in_eV_an_atom": 0.027, "entropy_at_298_K_in_J/K_a_mole_of_formula_units": 109.7}}, "doubts": ["All four functionals make solid Pd a weak ferromagnet, which the real metal isn't. The energies of formation count from that state."], "run_times": ["rev-vdW-DF2 relaxation of a crystal (12 atoms): 20 s on 16 vCPUs (AMD EPYC).", "rev-vdW-DF2 single point, with a search for lower electronic states (12 atoms): 55 s on 16 vCPUs (Intel Xeon).", "r²SCAN+rVV10 single point, with a search for lower electronic states (12 atoms): 153 s on 16 vCPUs (Intel Xeon).", "optB88-vdW single point, with a search for lower electronic states (12 atoms): 50 s on 16 vCPUs (Intel Xeon).", "RPBE single point, with a search for lower electronic states (12 atoms): 148 s on 16 vCPUs (Intel Xeon).", "rev-vdW-DF2 forces for phonopy's finite displacements, in the DFT code (48 atoms): 243 s on 16 vCPUs (Intel Xeon)."]}